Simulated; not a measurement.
{"material": "R-3 ZnPdF₆(0001) on R-3m YOF(0001)", "family": "junctions of semiconductors and insulators", "design": {"substrate": "YOF", "film": "ZnPdF6", "fit": 1}, "method": "One abrupt interface between two stoichiometric slabs in vacuum, at 0 K, with the film strained to the substrate. Indices are on the axes of each space group's standard setting. Each crystal was relaxed beforehand in r²SCAN+rVV10 in VASP. The learned potential PET-MAD ranked its faces and endings, and with D3 chose the arrangement, and but for magnetic metals and some other magnets set the film's thinning and inner displacements and each slab's far face, which DFT holds as they are. r²SCAN+rVV10 in our DFT code (PAW, 480 eV, dipole correction) relaxed up to 6 Å on each side of the interface, and the same atoms of each slab alone, for up to three pairs of endings. The values are those of the pair with the highest work of separation less the cost of its two cuts, which is the potential's less what the bare slabs gain in DFT. Band edges are those of the unstrained bulk crystals in HSE06, plus any spin–orbit shift from r²SCAN in VASP, lined up by the atoms' potentials in each slab's middle, and followed to the interface along any field there.", "check_against_measurements": {"summary": "The valence offsets were compared with published measurements on 103 pairs, whatever face was measured, and the conduction offsets on 40, many of them derived from measured gaps. They were 0.91 and 0.93 eV off (root mean square). Half of the valence offsets were within 0.38 eV, but 19 missed by over 1 eV, and the worst by 3.9 eV. Sorted afterwards, those with a face that is said to be made neutral by a partly filled plane, or with a warning of a field, did no better than predicting no change, and those with a gap of over 6 eV were about 1.2 eV off. The work and the dipole are unchecked. About a fifth of the library was added after this comparison: most of its magnets, ordered alloys and semimetals, every crystal of over 24 atoms, and those with Pr, Nd or a noble gas.", "properties": {"valence offset": {"bar": "missed, with a mean error in a change of 0.92 eV, against a bar of 0.35 and 1.76 for predicting no change", "least_change_taken_as_resolved": "0.95 eV"}, "conduction offset": {"bar": "missed, with a mean error in a change of 0.70 eV, against a bar of 0.35 and 1.42 for predicting no change", "least_change_taken_as_resolved": "0.95 eV"}}}, "known_limit": "Our DFT code often warns that a k-mesh, which is shifted off Γ, lacks the crystal's symmetry. For 107 bulk crystals with that warning, the HSE06 gaps were within 0.1 eV of VASP's. Its effect on the slabs is untested.", "warnings": ["Nothing tests how far the two crystals would react in time, or whether this interface could be grown. Other faces, endings or oxygen contents can give very different values."], "caution": "Some of these results are doubtful; see the notes after them.", "substrate": {"formula": "YOF", "space_group": "R-3m", "lattice_lengths_A": [3.786, 3.786, 18.832], "face": "(0001)", "cells_in_the_ending": 1, "outer_planes_before_relaxing": "F, Y at 1.0 Å, O at 1.6 Å", "on_the_relaxed_bare_face": "each element's outermost atom lies at a depth of 0.0 Å for F, 1.1 Å for Y and 1.6 Å for O", "hse06_gap_eV": 6.66, "r2scan_rvv10_gap_without_spin_orbit_coupling_eV": 5.47, "spin_orbit_coupling_included": true, "bare_ionisation_energy_eV": 7.53, "bare_electron_affinity_eV": 0.87}, "film": {"formula": "ZnPdF6", "space_group": "R-3", "lattice_lengths_A": [4.864, 4.864, 13.649], "face": "(0001)", "cells_in_the_ending": 2, "outer_planes_before_relaxing": "Zn, F₆ at 1.2 Å, Pd₂ at 2.3 Å", "on_the_relaxed_bare_face": "each element's outermost atom lies at a depth of 0.0 Å for F, 0.9 Å for Zn and 1.2 Å for Pd", "note": "The lattice lengths are the unstrained crystal's, and the bare levels the strained film's.", "hse06_gap_eV": 3.9, "r2scan_rvv10_gap_without_spin_orbit_coupling_eV": 2.19, "spin_orbit_coupling_included": true, "bare_ionisation_energy_eV": 11.52, "bare_electron_affinity_eV": 7.62}, "fit": "4 cells of ZnPdF₆(0001) on 7 of YOF(0001), with [2-1-10] along [41-50], in 86.9 Å² and 254 atoms; the film is strained by +3.0% and +3.0% in the plane and −2.4% along its normal", "values": {"valence_offset_eV": -2.6, "conduction_offset_eV": -5.36, "work_of_separation_J_per_m2": 0.41, "shortest_distance_across_A": 2.01, "interface_dipole_eV": 1.38, "alignment": "staggered (type II), with the lower conduction edge in ZnPdF₆ and the higher valence edge in YOF"}, "standard_errors": {}, "definitions": {"valence_offset_eV": "The film's valence edge less the substrate's.", "conduction_offset_eV": "The film's conduction edge less the substrate's.", "work_of_separation_J_per_m2": "The energy to part the interface into two relaxed slabs, with the film still strained.", "shortest_distance_across_A": "The shortest distance between an atom of the substrate and one of the film.", "interface_dipole_eV": "How far joining raises the film's levels against the substrate's, from where a common vacuum level puts them."}, "search": ["the learned potential PET-MAD, with D3's dispersion, relaxed 32 placings, and has a work of separation of 0.71 J/m² for this one", "YOF ends, before relaxing and in one cell of its face, in F, Y at 1.0 Å, O at 1.6 Å", "ZnPdF₆(0001) is made neutral by a partly filled outer plane, and ends, before relaxing and in 2 cells of its face, in Zn, F₆ at 1.2 Å, Pd₂ at 2.3 Å"], "other_endings": [], "bonding": "shortest distance across 2.01 Å (Zn–F, the film's atom first); contacts within 1.17 times their covalent radii and 0.7 Å of both atoms' shortest: Zn–F 1.2 per nm² at 2.01 Å, F–Y 2.3 per nm² at 2.82–2.86 Å", "structure": {"cell_A": [[-1.893, 9.836, 0.0], [-7.572, -6.558, 0.0], [0.0, 0.0, 50.4]], "symbols": "F Y O O Y F F Y O O Y F F Y O O Y F F Y O O Y F F Y O O Y F F Y O O Y F F Y O O Y F F Y O O Y F F Y O O Y F F Y O O Y F F Y O O Y F F Y O O Y F F Y O O Y F F Y O O Y F F Y O O Y F F Y O O Y F F Y O O Y F F Y O O Y F F Y O O Y F F Y O O Y F F Y O O Y F Zn F F F F F F Pd Pd F F F F F F Zn Zn F F F F F F Pd Pd F F F F F F Zn Zn F F F F F F Pd Pd F F F F F F Zn Zn F F F F F F Pd Pd F F F F F F Zn Zn F F F F F F Pd Pd F F F F F F Zn Zn F F F F F F Pd Pd F F F F F F Zn Zn F F F F F F Pd Pd F F F F F F Zn Zn F F F F F F Pd Pd F F F F F F Zn", "substrate_atoms": 126, "positions_from_the_learned_potential_A": [[-3.78, -2.18, 7.7], [-5.68, -1.09, 8.76], [-5.68, -3.28, 9.33], [-5.68, -1.09, 11.01], [-7.57, 0.0, 11.58], [-3.79, -2.19, 12.64], [-3.79, -0.0, 13.99], [-3.79, -2.19, 15.04], [-5.68, -1.09, 15.59], [-3.79, -2.19, 17.31], [-5.68, -1.09, 17.87], [-5.68, -3.28, 18.91], [-5.69, -1.1, 20.29], [-7.58, -0.02, 21.38], [-3.8, -2.17, 21.94], [-3.79, 0.06, 23.59], [-3.81, -2.18, 24.26], [-5.66, -1.08, 25.03], [-5.68, 1.1, 7.7], [-7.57, 2.19, 8.76], [-7.57, 0.0, 9.33], [-7.57, 2.19, 11.01], [-0.0, 0.0, 11.58], [-5.68, 1.09, 12.64], [-5.68, 3.28, 13.99], [-5.68, 1.09, 15.04], [-7.57, 2.19, 15.59], [-5.68, 1.09, 17.31], [-7.57, 2.19, 17.87], [-7.57, 0.0, 18.91], [-7.57, 2.19, 20.28], [-9.45, 3.27, 21.35], [-5.69, 1.09, 21.9], [-5.62, 3.25, 23.6], [-5.71, 1.08, 24.22], [-7.59, 2.21, 25.06], [-1.89, 1.1, 7.7], [-3.79, 2.19, 8.76], [-3.78, 0.0, 9.33], [-3.79, 2.19, 11.01], [-5.68, 3.28, 11.58], [-1.89, 1.09, 12.64], [-1.89, 3.28, 13.99], [-1.89, 1.09, 15.04], [-3.79, 2.19, 15.59], [-1.89, 1.09, 17.31], [-3.79, 2.19, 17.87], [-3.79, 0.0, 18.91], [-3.79, 2.19, 20.29], [-5.66, 3.27, 21.38], [-1.88, 1.09, 21.89], [-1.94, 3.24, 23.62], [-1.86, 1.07, 24.18], [-3.78, 2.16, 25.37], [-3.78, 4.38, 7.7], [-5.68, 5.46, 8.76], [-5.68, 3.28, 9.33], [-5.68, 5.47, 11.01], [-5.68, -3.28, 11.58], [-3.79, 4.37, 12.64], [-3.79, 6.56, 13.99], [-3.79, 4.37, 15.04], [-5.68, 5.46, 15.59], [-3.79, 4.37, 17.31], [-5.68, 5.46, 17.87], [-5.68, 3.28, 18.91], [-5.68, 5.48, 20.29], [-5.69, -3.27, 21.39], [-3.78, 4.39, 21.92], [-3.8, 6.56, 23.58], [-3.78, 4.42, 24.27], [-5.72, 5.45, 25.03], [-7.57, 4.38, 7.7], [-7.57, -4.37, 8.76], [-9.46, 3.28, 9.33], [-7.57, -4.37, 11.01], [-1.89, 3.28, 11.58], [-7.57, 4.37, 12.64], [-5.68, -3.28, 13.99], [-7.57, 4.37, 15.04], [-7.57, -4.37, 15.59], [-7.57, 4.37, 17.31], [-7.57, -4.37, 17.87], [-9.47, 3.28, 18.91], [-7.56, -4.37, 20.29], [-1.9, 3.28, 21.4], [-7.55, 4.37, 21.91], [-5.7, -3.28, 23.59], [-7.56, 4.37, 24.19], [-7.58, -4.44, 25.07], [-7.57, -2.18, 7.7], [-1.89, 5.46, 8.76], [-1.89, 3.28, 9.33], [-1.89, 5.47, 11.01], [-3.79, 6.56, 11.58], [-7.57, -2.19, 12.64], [-7.57, -0.0, 13.99], [-7.57, -2.19, 15.04], [-1.89, 5.46, 15.59], [-7.57, -2.19, 17.31], [-1.89, 5.46, 17.87], [-1.89, 3.28, 18.91], [-1.89, 5.46, 20.28], [-3.81, 6.56, 21.38], [-7.59, -2.2, 21.94], [-7.57, 0.0, 23.58], [-7.57, -2.21, 24.3], [-1.88, 5.47, 25.02], [-1.89, 7.65, 7.7], [-1.89, -1.09, 8.76], [-3.78, 6.56, 9.33], [-1.89, -1.09, 11.01], [-3.79, 0.0, 11.58], [-1.89, 7.65, 12.64], [-1.89, 9.84, 13.99], [-1.89, 7.65, 15.04], [-1.89, -1.09, 15.59], [-1.89, 7.65, 17.31], [-1.89, -1.09, 17.87], [-3.79, 6.56, 18.91], [-1.9, -1.1, 20.28], [-3.79, 0.0, 21.38], [-1.9, 7.64, 21.9], [-9.46, 3.27, 23.54], [-1.9, 7.64, 24.18], [-1.89, -1.08, 25.04], [-5.82, 4.18, 41.77], [-5.37, 0.86, 42.6], [-2.28, 1.3, 42.67], [-3.26, -1.22, 42.53], [-1.45, 4.3, 42.62], [-3.17, 6.41, 42.59], [-4.11, 3.94, 42.7], [-6.79, 1.39, 41.54], [-2.91, 4.91, 41.56], [-3.5, 0.46, 40.38], [-6.5, -0.11, 40.36], [-5.47, 2.58, 40.51], [-4.51, 5.34, 40.49], [-2.62, 3.19, 40.51], [-1.73, 5.82, 40.34], [-3.91, 2.02, 39.26], [-7.69, -1.2, 39.23], [-3.38, -1.26, 38.15], [-5.09, 0.88, 38.15], [-6.09, -1.67, 38.16], [-4.33, 3.66, 38.15], [-1.3, 4.16, 38.15], [-2.3, 1.61, 38.16], [-4.86, -0.68, 37.06], [-5.8, 4.24, 37.06], [-6.33, -0.1, 35.96], [-4.63, -2.25, 35.96], [-3.62, 0.3, 35.95], [-2.54, 3.18, 35.96], [-5.57, 2.67, 35.96], [-4.57, 5.22, 35.95], [-6.75, 1.5, 34.83], [-2.96, 4.78, 34.83], [-3.38, 6.39, 33.71], [-3.2, -1.3, 33.71], [-1.36, 4.34, 33.71], [-2.43, 1.47, 33.71], [-4.14, 3.61, 33.71], [-5.14, 1.07, 33.71], [-7.69, -1.23, 32.61], [-3.91, 2.05, 32.61], [-4.43, -2.29, 31.52], [-4.63, 5.4, 31.52], [-6.46, -0.25, 31.51], [-5.38, 2.63, 31.52], [-3.68, 0.49, 31.52], [-2.67, 3.03, 31.51], [-4.88, -0.69, 30.46], [-5.76, 4.27, 30.43], [-1.41, 4.23, 29.43], [-3.2, 6.3, 29.35], [-4.18, 3.64, 28.96], [-5.14, 0.97, 29.08], [-2.41, 1.47, 29.04], [-3.3, -1.23, 29.37], [-2.74, 4.85, 28.16], [-6.81, 1.44, 28.19], [-3.99, 5.24, 26.77], [-2.3, 3.33, 27.05], [-1.44, 5.92, 27.4], [-3.55, 0.18, 27.02], [-6.54, 0.06, 26.97], [-5.7, 2.46, 26.98], [-3.81, 2.13, 27.52], [-1.09, 2.54, 41.77], [-2.53, 9.05, 42.6], [-7.01, 2.94, 42.67], [-7.99, 0.42, 42.53], [-6.19, 5.94, 42.62], [-6.01, -1.79, 42.59], [-6.95, -4.26, 42.7], [-2.06, -0.25, 41.54], [-5.75, -3.29, 41.56], [-8.23, 2.1, 40.38], [-3.66, 8.09, 40.36], [-0.74, 0.94, 40.51], [-7.35, -2.86, 40.49], [-7.35, 4.83, 40.51], [-4.57, -2.38, 40.34], [-8.64, 3.66, 39.26], [-4.86, 6.99, 39.23], [-8.11, 0.38, 38.15], [-2.25, 9.08, 38.15], [-3.25, 6.53, 38.16], [-7.17, -4.54, 38.15], [-6.03, 5.8, 38.15], [-7.04, 3.25, 38.16], [-2.02, 7.51, 37.06], [-1.07, 2.6, 37.06], [-3.49, 8.09, 35.96], [-1.79, 5.95, 35.96], [-8.35, 1.94, 35.95], [-7.27, 4.81, 35.96], [-0.84, 1.03, 35.96], [-7.41, -2.98, 35.95], [-2.02, -0.14, 34.83], [-5.8, -3.42, 34.83], [-6.22, -1.81, 33.71], [-7.93, 0.34, 33.71], [-6.09, 5.98, 33.71], [-7.17, 3.11, 33.71], [-6.98, -4.58, 33.71], [-2.3, 9.26, 33.71], [-4.86, 6.97, 32.61], [-8.64, 3.69, 32.61], [-1.6, 5.91, 31.52], [-7.46, -2.79, 31.52], [-3.62, 7.95, 31.51], [-0.65, 0.99, 31.52], [-8.41, 2.13, 31.52], [-7.41, 4.67, 31.51], [-2.02, 7.47, 30.47], [-1.08, 2.6, 30.47], [-6.25, 5.74, 29.14], [-5.92, -1.76, 29.1], [-7.1, -4.33, 29.05], [-2.44, 9.21, 29.34], [-7.09, 3.11, 29.28], [-7.88, 0.48, 29.45], [-5.71, -3.29, 27.96], [-2.11, -0.33, 28.19], [-7.07, -2.59, 26.82], [-7.54, 4.86, 26.92], [-4.38, -2.46, 26.92], [-8.44, 1.98, 27.35], [-3.66, 7.88, 27.36], [-0.9, 0.61, 27.0], [-8.69, 3.77, 28.12]], "relaxed_positions_A": [[-3.78, -2.18, 7.7], [-5.68, -1.09, 8.76], [-5.68, -3.28, 9.33], [-5.68, -1.09, 11.01], [-7.57, 0.0, 11.58], [-3.79, -2.19, 12.64], [-3.79, 0.0, 13.99], [-3.79, -2.19, 15.04], [-5.68, -1.09, 15.59], [-3.79, -2.19, 17.31], [-5.68, -1.09, 17.87], [-5.68, -3.28, 18.91], [-5.69, -1.1, 20.28], [-7.58, -0.02, 21.31], [-3.8, -2.16, 21.91], [-3.79, 0.06, 23.56], [-3.8, -2.17, 24.18], [-5.68, -1.07, 25.04], [-5.68, 1.1, 7.7], [-7.57, 2.19, 8.76], [-7.57, 0.0, 9.33], [-7.57, 2.19, 11.01], [-0.0, 0.0, 11.58], [-5.68, 1.09, 12.64], [-5.68, 3.28, 13.99], [-5.68, 1.09, 15.04], [-7.57, 2.19, 15.59], [-5.68, 1.09, 17.31], [-7.57, 2.19, 17.87], [-7.57, 0.0, 18.91], [-7.57, 2.19, 20.27], [-9.45, 3.28, 21.3], [-5.69, 1.09, 21.87], [-5.62, 3.25, 23.57], [-5.72, 1.07, 24.12], [-7.58, 2.21, 25.06], [-1.89, 1.1, 7.7], [-3.79, 2.19, 8.76], [-3.78, 0.0, 9.33], [-3.79, 2.19, 11.01], [-5.68, 3.28, 11.58], [-1.89, 1.09, 12.64], [-1.89, 3.28, 13.99], [-1.89, 1.09, 15.04], [-3.79, 2.19, 15.59], [-1.89, 1.09, 17.31], [-3.79, 2.19, 17.87], [-3.79, 0.0, 18.91], [-3.79, 2.19, 20.28], [-5.66, 3.28, 21.33], [-1.88, 1.09, 21.86], [-1.94, 3.25, 23.59], [-1.85, 1.06, 24.1], [-3.78, 2.17, 25.39], [-3.78, 4.38, 7.7], [-5.68, 5.46, 8.76], [-5.68, 3.28, 9.33], [-5.68, 5.47, 11.01], [-5.68, -3.28, 11.58], [-3.79, 4.37, 12.64], [-3.79, 6.56, 13.99], [-3.79, 4.37, 15.04], [-5.68, 5.46, 15.59], [-3.79, 4.37, 17.31], [-5.68, 5.46, 17.87], [-5.68, 3.28, 18.91], [-5.68, 5.48, 20.28], [-5.68, -3.27, 21.33], [-3.78, 4.4, 21.89], [-3.8, 6.58, 23.55], [-3.78, 4.44, 24.16], [-5.7, 5.47, 25.04], [-7.57, 4.38, 7.7], [-7.57, -4.37, 8.76], [-9.46, 3.28, 9.33], [-7.57, -4.37, 11.01], [-1.89, 3.28, 11.58], [-7.57, 4.37, 12.64], [-5.68, -3.28, 13.99], [-7.57, 4.37, 15.04], [-7.57, -4.37, 15.59], [-7.57, 4.37, 17.31], [-7.57, -4.37, 17.87], [-9.47, 3.28, 18.91], [-7.56, -4.37, 20.28], [-1.9, 3.28, 21.34], [-7.54, 4.37, 21.88], [-5.69, -3.28, 23.56], [-7.55, 4.38, 24.12], [-7.58, -4.44, 25.07], [-7.57, -2.18, 7.7], [-1.89, 5.46, 8.76], [-1.89, 3.28, 9.33], [-1.89, 5.47, 11.01], [-3.79, 6.56, 11.58], [-7.57, -2.19, 12.64], [-7.57, 0.0, 13.99], [-7.57, -2.19, 15.04], [-1.89, 5.46, 15.59], [-7.57, -2.19, 17.31], [-1.89, 5.46, 17.87], [-1.89, 3.28, 18.91], [-1.89, 5.46, 20.27], [-3.8, 6.57, 21.32], [-7.59, -2.2, 21.91], [-7.58, -0.0, 23.54], [-7.58, -2.2, 24.2], [-1.88, 5.47, 25.03], [-1.89, 7.65, 7.7], [-1.89, -1.09, 8.76], [-3.78, 6.56, 9.33], [-1.89, -1.09, 11.01], [-3.79, 0.0, 11.58], [-1.89, 7.65, 12.64], [-1.89, 9.84, 13.99], [-1.89, 7.65, 15.04], [-1.89, -1.09, 15.59], [-1.89, 7.65, 17.31], [-1.89, -1.09, 17.87], [-3.79, 6.56, 18.91], [-1.9, -1.09, 20.27], [-3.79, 0.01, 21.33], [-1.9, 7.65, 21.86], [-9.45, 3.27, 23.51], [-1.9, 7.65, 24.12], [-1.89, -1.06, 25.05], [-5.82, 4.16, 41.82], [-5.37, 0.83, 42.65], [-2.28, 1.27, 42.71], [-3.26, -1.24, 42.58], [-1.45, 4.28, 42.67], [-3.17, 6.39, 42.63], [-4.11, 3.92, 42.75], [-6.79, 1.37, 41.58], [-2.91, 4.89, 41.6], [-3.5, 0.44, 40.42], [-6.5, -0.13, 40.41], [-5.47, 2.56, 40.56], [-4.51, 5.32, 40.54], [-2.62, 3.17, 40.56], [-1.73, 5.79, 40.39], [-3.91, 2.0, 39.3], [-7.69, -1.23, 39.28], [-3.38, -1.28, 38.19], [-5.09, 0.86, 38.2], [-6.09, -1.69, 38.2], [-4.33, 3.64, 38.19], [-1.3, 4.14, 38.2], [-2.3, 1.59, 38.2], [-4.85, -0.7, 37.1], [-5.8, 4.21, 37.1], [-6.33, -0.12, 36.01], [-4.62, -2.27, 36.0], [-3.62, 0.28, 36.0], [-2.54, 3.15, 36.01], [-5.57, 2.65, 36.0], [-4.57, 5.2, 36.0], [-6.75, 1.48, 34.88], [-2.96, 4.76, 34.88], [-3.38, 6.37, 33.75], [-3.19, -1.33, 33.75], [-1.36, 4.32, 33.76], [-2.43, 1.45, 33.75], [-4.14, 3.59, 33.75], [-5.14, 1.04, 33.76], [-7.69, -1.25, 32.66], [-3.91, 2.03, 32.66], [-4.43, -2.31, 31.56], [-4.62, 5.38, 31.56], [-6.46, -0.27, 31.56], [-5.38, 2.61, 31.56], [-3.68, 0.47, 31.56], [-2.67, 3.01, 31.56], [-4.88, -0.7, 30.46], [-5.74, 4.24, 30.4], [-1.42, 4.25, 29.51], [-3.25, 6.28, 29.42], [-4.18, 3.64, 29.04], [-5.17, 0.95, 29.21], [-2.37, 1.46, 29.13], [-3.27, -1.23, 29.46], [-2.77, 4.84, 28.24], [-6.8, 1.41, 28.28], [-4.03, 5.25, 26.9], [-2.28, 3.34, 27.14], [-1.48, 5.93, 27.48], [-3.57, 0.19, 27.12], [-6.52, -0.0, 27.11], [-5.72, 2.45, 27.07], [-3.81, 2.14, 27.41], [-1.09, 2.52, 41.82], [-2.53, 9.03, 42.65], [-7.01, 2.91, 42.71], [-7.99, 0.4, 42.58], [-6.19, 5.92, 42.67], [-6.01, -1.81, 42.63], [-6.95, -4.28, 42.75], [-2.06, -0.27, 41.58], [-5.75, -3.31, 41.6], [-8.23, 2.07, 40.42], [-3.66, 8.07, 40.41], [-0.74, 0.92, 40.56], [-7.35, -2.88, 40.54], [-7.35, 4.81, 40.56], [-4.57, -2.4, 40.39], [-8.64, 3.64, 39.3], [-4.85, 6.97, 39.28], [-8.11, 0.36, 38.19], [-2.25, 9.06, 38.2], [-3.25, 6.51, 38.2], [-7.17, -4.56, 38.19], [-6.03, 5.78, 38.2], [-7.04, 3.23, 38.2], [-2.02, 7.49, 37.1], [-1.07, 2.57, 37.1], [-3.49, 8.07, 36.01], [-1.79, 5.93, 36.0], [-8.35, 1.92, 36.0], [-7.27, 4.79, 36.01], [-0.84, 1.01, 36.0], [-7.41, -3.0, 36.0], [-2.01, -0.16, 34.88], [-5.8, -3.44, 34.88], [-6.22, -1.83, 33.75], [-7.93, 0.31, 33.75], [-6.09, 5.96, 33.76], [-7.17, 3.09, 33.75], [-6.98, -4.6, 33.75], [-2.3, 9.24, 33.76], [-4.85, 6.95, 32.66], [-8.64, 3.67, 32.66], [-1.59, 5.89, 31.56], [-7.46, -2.81, 31.56], [-3.62, 7.93, 31.56], [-0.65, 0.97, 31.56], [-8.41, 2.1, 31.56], [-7.41, 4.65, 31.56], [-2.02, 7.45, 30.46], [-1.1, 2.57, 30.44], [-6.22, 5.76, 29.23], [-5.95, -1.8, 29.21], [-7.09, -4.39, 29.13], [-2.4, 9.19, 29.39], [-7.11, 3.1, 29.33], [-7.88, 0.44, 29.52], [-5.71, -3.31, 28.06], [-2.1, -0.32, 28.26], [-7.07, -2.65, 26.94], [-7.5, 4.88, 26.99], [-4.41, -2.45, 27.04], [-8.41, 1.94, 27.39], [-3.68, 7.9, 27.43], [-0.91, 0.62, 27.05], [-8.69, 3.75, 28.08]], "largest_force_eV_per_A": 0.044}, "notes_on_the_results": {"warnings": ["Alone, the slab of ZnPdF₆ has states deep in its gap, as a face that isn't fully reconstructed does. Its bare levels, the dipole and the work may therefore be far from a real surface's, and so may the line-up where the crystals hardly bond.", "The joined cell has rearranged, moving an atom of Zn in ZnPdF₆ by 2.1 Å, and another search could end elsewhere.", "Alone, the slab of ZnPdF₆ has rearranged, moving an atom of Zn by 1.9 Å, much as in the joined cell. Its bare levels are that slab's, and the work is measured against it."]}, "run_times": ["structure search with the learned potential PET-MAD and D3 (254 atoms): 1,191 s on 16 vCPUs (AMD EPYC).", "r²SCAN+rVV10 potentials and edges of a bulk crystal in our DFT code, 2 runs (6 to 8 atoms): 8 to 11 s each on 16 vCPUs (AMD EPYC).", "HSE06 band edges of a bulk crystal in our DFT code, 2 runs (6 to 8 atoms): 9 to 15 s each on 16 vCPUs (AMD EPYC).", "r²SCAN+rVV10 relaxation of a slab in our DFT code, 3 runs (126 to 254 atoms): 95 to 1,151 s each on 16 vCPUs (Intel Xeon).", "r²SCAN+rVV10 single point of a slab in our DFT code (254 atoms): 569 s on 60 vCPUs (Intel Xeon).", "r²SCAN+rVV10 single point of a slab in our DFT code, 2 runs (126 to 128 atoms): 286 to 317 s each on 16 vCPUs (Intel Xeon)."]}